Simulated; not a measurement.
{"series": "Competing phases: perovskite CaTiO₃ with 2 K for Ca and 2 M for Ti in 8 formula units, with its cations in a quasi-random order, stress-free", "what_changes": "M", "about": "These values are gathered from the members' own records, and the series may have further members that aren't given here. A pair of members is compared in the methods that have both. The methods disagree on it if two put it in opposite orders, each by more than any stated margin, and it's otherwise too close to tell if one is within that margin. Signs are counted likewise. A percentage is null where the mean size is within the margin. Agreement between methods doesn't show that they're right.", "quantities": [{"quantity": "its energy over the compounds into which it could split, in meV per formula unit", "methods_and_checks": ["DFT in VASP at 0 K, in small ordered cells, from structures that the learned potential PET-MAD proposed. Each functional has its own relaxations, but for HSE06, which is on the r²SCAN+rVV10 structures. For such cells it has no check against measurements. A doped cell is one arrangement in one shape of cell, either of which can decide the sign of a change."], "members": [{"member": "Nb", "note": "As the cell repeats, its added K and Nb atoms form endless rows of sites under 4 Å apart. ", "r²SCAN+rVV10": 112.2, "PBEsol": 105.8, "LDA": 117.5, "HSE06": 104.7}, {"member": "Ta", "note": "As the cell repeats, its added K and Ta atoms form endless rows of sites under 4 Å apart. ", "r²SCAN+rVV10": 113.4, "PBEsol": 110.0, "LDA": 125.9, "HSE06": 99.2}], "agreement": {"margin": 1.5, "all methods": {"on_each_member's_sign": {"agree": 2, "disagree": 0}, "on_each_pair's_order": {"agree": 0, "disagree": 1}}, "PBEsol against r²SCAN+rVV10": {"on_each_member's_sign": {"agree": 2, "disagree": 0}, "on_each_pair's_order": {"agree": 0, "disagree": 0, "too_close_to_tell": 1}, "mean_difference": -4.9, "mean_absolute_difference_as_percent_of_the_mean_size": 4.3, "mean_absolute_difference_in_changes_between_members_as_percent_of_their_mean_size": null}, "LDA against r²SCAN+rVV10": {"on_each_member's_sign": {"agree": 2, "disagree": 0}, "on_each_pair's_order": {"agree": 0, "disagree": 0, "too_close_to_tell": 1}, "mean_difference": 8.9, "mean_absolute_difference_as_percent_of_the_mean_size": 7.9, "mean_absolute_difference_in_changes_between_members_as_percent_of_their_mean_size": null}, "HSE06 against r²SCAN+rVV10": {"on_each_member's_sign": {"agree": 2, "disagree": 0}, "on_each_pair's_order": {"agree": 0, "disagree": 0, "too_close_to_tell": 1}, "mean_difference": -10.9, "mean_absolute_difference_as_percent_of_the_mean_size": 9.6, "mean_absolute_difference_in_changes_between_members_as_percent_of_their_mean_size": null}}}]}